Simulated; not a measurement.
{"series": "The structure and bands of amorphous In–Sn oxides", "what_changes": "Sn's share of the cations, with the O that keeps every cation fully oxidised, and the cells' size and rate of cooling where the members' names differ in them. Size alone can do as much as a cation, since In-rich cells of 60 metal atoms quenched 2 to 3% denser than those of 72. Films of In, Ga and Zn alone, but for In₂O₃ in its smaller cells, were quenched by another version of the learned potential", "about": "These values are gathered from the members' own records, and the series may have further members that aren't given here. A pair of members is compared in the methods that have both. The methods disagree on it if two put it in opposite orders, each by more than any stated margin, and it's otherwise too close to tell if one is within that margin. Signs are counted likewise. A percentage is null where the mean size is within the margin. Agreement between methods doesn't show that they're right.", "quantities": [{"quantity": "gap, in eV", "methods_and_checks": ["Plane-wave PAW calculations in the DFT code, on periodic amorphous cells of 52 to 72 metal atoms, which a learned potential quenched and r²SCAN relaxed. The other methods are single points there, and the nuclei are at rest. DD-PBE0 has 1/ε∞ of exact exchange, and HISS is a double range-separated hybrid. DD-RSH-CAM has Thomas and Fermi's range here, counting any filled outer d shells, which isn't fitted to ε(q) as the published method's is. Each value is from six cells, which the methods share, so they can agree on a difference that is only the cells' scatter. Cells that began to crystallise, or that formed an O–O or metal–metal bond, were dropped, and r²SCAN aged the rest by keeping the lower forms that passing defects set off. Real films are sputtered or grown, and not quenched. The gap is from the highest filled level to the lowest empty one. The former is a localised tail state, so it isn't a Tauc gap. Before any ageing, eight cells of InGaZnO₄ that were three times as large had mean gaps at Γ 11 ± 4% narrower in r²SCAN and 7 ± 2% in HSE06 than eight of 168 atoms (with standard errors). So the gap isn't converged in size, probably since a larger cell holds a deeper tail state. Measured amorphous oxides with Sn, Si or Mg were compared with the nearest of our films, or with a mean of two. Films with W, Al, Hf or any other added cation weren't checked, nor were any masses, edges or permittivities. Four densities, of In–Si and In–Sn oxides, were 7.2% off in r²SCAN (root mean square), and their changes by 60% of the measured ones, which misses our bars of 5 and 50%. In–Si's three were 5 to 9% too high and In–Sn's 4% too low, but they were measured in different ways. With no bar set, ours were 16 and 21% denser than an ALD Sn–Zn oxide and SnO₂ from solution. The peaks of nine In–O, Sn–O and Zn–O bond lengths were 0.8% off (root mean square), within our bar of 2%. Against six measured gaps of oxides with Sn or Mg, HSE06's were 17 to 45% too narrow (31% on average), which misses our bar of 15%, r²SCAN's 63% and TASK's 36%, while DD-RSH-CAM's were on average 18% too wide. HISS's and DD-PBE0's were 12 and 15% off, either way (root mean squares). No method gave the changes from film to film better than guessing none, though the papers' ways of reading a gap differ by about as much as their films do. A measured gap is an extrapolated onset, which leaves out the tail states that set these."], "members": [{"member": "In₂O₃, in cells of 150 atoms, cooled at 30 K/ps", "note": "r²SCAN's standard error over 6 cells is 0.04. The two DD hybrids take 1/ε∞ = 0.238. Its cells' Bragg strength, a measure of order that is about 1 in a crystal, and lower in a glass's larger cells, is 0.27.", "r²SCAN": 0.93, "TASK": 1.8, "HSE06": 1.87, "HISS": 2.8, "DD-PBE0": 2.44, "DD-RSH-CAM": 3.13}, {"member": "In:Sn = 9:1, in cells of 153 atoms, cooled at 30 K/ps", "note": "r²SCAN's standard error over 6 cells is 0.05. The two DD hybrids take 1/ε∞ = 0.242. Its cells' Bragg strength, a measure of order that is about 1 in a crystal, and lower in a glass's larger cells, is 0.25.", "r²SCAN": 1.0, "TASK": 1.88, "HSE06": 1.94, "HISS": 2.88, "DD-PBE0": 2.55, "DD-RSH-CAM": 3.24}, {"member": "In:Sn = 5:1, in cells of 155 atoms, cooled at 30 K/ps", "note": "r²SCAN's standard error over 6 cells is 0.06. The two DD hybrids take 1/ε∞ = 0.242. Its cells' Bragg strength, a measure of order that is about 1 in a crystal, and lower in a glass's larger cells, is 0.27.", "r²SCAN": 0.95, "TASK": 1.82, "HSE06": 1.9, "HISS": 2.85, "DD-PBE0": 2.52, "DD-RSH-CAM": 3.22}, {"member": "In:Sn = 1:1, in cells of 154 atoms, cooled at 30 K/ps", "note": "r²SCAN's standard error over 6 cells is 0.1. The two DD hybrids take 1/ε∞ = 0.252. Its cells' Bragg strength, a measure of order that is about 1 in a crystal, and lower in a glass's larger cells, is 0.19.", "r²SCAN": 1.06, "TASK": 1.91, "HSE06": 2.04, "HISS": 3.02, "DD-PBE0": 2.75, "DD-RSH-CAM": 3.49}, {"member": "SnO₂, in cells of 156 atoms, cooled at 30 K/ps", "note": "r²SCAN's standard error over 6 cells is 0.03. The two DD hybrids take 1/ε∞ = 0.259. Its cells' Bragg strength, a measure of order that is about 1 in a crystal, and lower in a glass's larger cells, is 0.17.", "r²SCAN": 1.02, "TASK": 1.8, "HSE06": 2.01, "HISS": 2.99, "DD-PBE0": 2.8, "DD-RSH-CAM": 3.57}], "agreement": {"margin": 0.1, "all methods": {"on_each_member's_sign": {"agree": 5, "disagree": 0}, "on_each_pair's_order": {"agree": 1, "disagree": 0, "too_close_to_tell": 9}}, "TASK against r²SCAN": {"on_each_member's_sign": {"agree": 5, "disagree": 0}, "on_each_pair's_order": {"agree": 1, "disagree": 0, "too_close_to_tell": 9}, "mean_difference": 0.85, "mean_absolute_difference_as_percent_of_the_mean_size": 85.7, "mean_absolute_difference_in_changes_between_members_as_percent_of_their_mean_size": null}, "HSE06 against r²SCAN": {"on_each_member's_sign": {"agree": 5, "disagree": 0}, "on_each_pair's_order": {"agree": 2, "disagree": 0, "too_close_to_tell": 8}, "mean_difference": 0.96, "mean_absolute_difference_as_percent_of_the_mean_size": 96.8, "mean_absolute_difference_in_changes_between_members_as_percent_of_their_mean_size": null}, "HISS against r²SCAN": {"on_each_member's_sign": {"agree": 5, "disagree": 0}, "on_each_pair's_order": {"agree": 2, "disagree": 0, "too_close_to_tell": 8}, "mean_difference": 1.92, "mean_absolute_difference_as_percent_of_the_mean_size": 193.1, "mean_absolute_difference_in_changes_between_members_as_percent_of_their_mean_size": null}, "DD-PBE0 against r²SCAN": {"on_each_member's_sign": {"agree": 5, "disagree": 0}, "on_each_pair's_order": {"agree": 2, "disagree": 0, "too_close_to_tell": 8}, "mean_difference": 1.62, "mean_absolute_difference_as_percent_of_the_mean_size": 163.3, "mean_absolute_difference_in_changes_between_members_as_percent_of_their_mean_size": null}, "DD-RSH-CAM against r²SCAN": {"on_each_member's_sign": {"agree": 5, "disagree": 0}, "on_each_pair's_order": {"agree": 2, "disagree": 0, "too_close_to_tell": 8}, "mean_difference": 2.34, "mean_absolute_difference_as_percent_of_the_mean_size": 235.7, "mean_absolute_difference_in_changes_between_members_as_percent_of_their_mean_size": null}}}, {"quantity": "valence edge against a reference at the O atoms, in eV", "methods_and_checks": ["Plane-wave PAW calculations in the DFT code, on periodic amorphous cells of 52 to 72 metal atoms, which a learned potential quenched and r²SCAN relaxed. The other methods are single points there, and the nuclei are at rest. DD-PBE0 has 1/ε∞ of exact exchange, and HISS is a double range-separated hybrid. DD-RSH-CAM has Thomas and Fermi's range here, counting any filled outer d shells, which isn't fitted to ε(q) as the published method's is. Each value is from six cells, which the methods share, so they can agree on a difference that is only the cells' scatter. Cells that began to crystallise, or that formed an O–O or metal–metal bond, were dropped, and r²SCAN aged the rest by keeping the lower forms that passing defects set off. Real films are sputtered or grown, and not quenched. An edge's zero is the electrostatic potential within 0.5 Å of the O nuclei, less the free atom's, as a mean. It depends on the PAW datasets, so only changes between films in one method mean anything. Those aren't band offsets, since the zero moves with O's neighbours, as a core level does. Before any ageing, eight cells of InGaZnO₄ that were three times as large had mean gaps at Γ 11 ± 4% narrower in r²SCAN and 7 ± 2% in HSE06 than eight of 168 atoms (with standard errors). So the gap isn't converged in size, probably since a larger cell holds a deeper tail state."], "members": [{"member": "In₂O₃, in cells of 150 atoms, cooled at 30 K/ps", "note": "r²SCAN's standard error over 6 cells is 0.04. The two DD hybrids take 1/ε∞ = 0.238.", "r²SCAN": -10.43, "TASK": -10.97, "HSE06": -11.13, "HISS": -12.18, "DD-PBE0": -11.46, "DD-RSH-CAM": -12.19}, {"member": "In:Sn = 9:1, in cells of 153 atoms, cooled at 30 K/ps", "note": "r²SCAN's standard error over 6 cells is 0.04. The two DD hybrids take 1/ε∞ = 0.242.", "r²SCAN": -10.41, "TASK": -10.94, "HSE06": -11.11, "HISS": -12.15, "DD-PBE0": -11.47, "DD-RSH-CAM": -12.17}, {"member": "In:Sn = 5:1, in cells of 155 atoms, cooled at 30 K/ps", "note": "r²SCAN's standard error over 6 cells is 0.05. The two DD hybrids take 1/ε∞ = 0.242.", "r²SCAN": -10.34, "TASK": -10.87, "HSE06": -11.05, "HISS": -12.1, "DD-PBE0": -11.41, "DD-RSH-CAM": -12.13}, {"member": "In:Sn = 1:1, in cells of 154 atoms, cooled at 30 K/ps", "note": "r²SCAN's standard error over 6 cells is 0.09. The two DD hybrids take 1/ε∞ = 0.252.", "r²SCAN": -10.24, "TASK": -10.75, "HSE06": -10.98, "HISS": -12.03, "DD-PBE0": -11.4, "DD-RSH-CAM": -12.14}, {"member": "SnO₂, in cells of 156 atoms, cooled at 30 K/ps", "note": "r²SCAN's standard error over 6 cells is 0.03. The two DD hybrids take 1/ε∞ = 0.259.", "r²SCAN": -10.05, "TASK": -10.55, "HSE06": -10.82, "HISS": -11.87, "DD-PBE0": -11.3, "DD-RSH-CAM": -12.06}], "agreement": {"margin": 0.09, "all methods": {"on_each_member's_sign": {"agree": 5, "disagree": 0}, "on_each_pair's_order": {"agree": 2, "disagree": 0, "too_close_to_tell": 8}}, "TASK against r²SCAN": {"on_each_member's_sign": {"agree": 5, "disagree": 0}, "on_each_pair's_order": {"agree": 7, "disagree": 0, "too_close_to_tell": 3}, "mean_difference": -0.522, "mean_absolute_difference_as_percent_of_the_mean_size": 5.1, "mean_absolute_difference_in_changes_between_members_as_percent_of_their_mean_size": 10.8}, "HSE06 against r²SCAN": {"on_each_member's_sign": {"agree": 5, "disagree": 0}, "on_each_pair's_order": {"agree": 6, "disagree": 0, "too_close_to_tell": 4}, "mean_difference": -0.724, "mean_absolute_difference_as_percent_of_the_mean_size": 7.0, "mean_absolute_difference_in_changes_between_members_as_percent_of_their_mean_size": 19.4}, "HISS against r²SCAN": {"on_each_member's_sign": {"agree": 5, "disagree": 0}, "on_each_pair's_order": {"agree": 6, "disagree": 0, "too_close_to_tell": 4}, "mean_difference": -1.77, "mean_absolute_difference_as_percent_of_the_mean_size": 17.2, "mean_absolute_difference_in_changes_between_members_as_percent_of_their_mean_size": 21.5}, "DD-PBE0 against r²SCAN": {"on_each_member's_sign": {"agree": 5, "disagree": 0}, "on_each_pair's_order": {"agree": 4, "disagree": 0, "too_close_to_tell": 6}, "mean_difference": -1.11, "mean_absolute_difference_as_percent_of_the_mean_size": 10.8, "mean_absolute_difference_in_changes_between_members_as_percent_of_their_mean_size": 58.1}, "DD-RSH-CAM against r²SCAN": {"on_each_member's_sign": {"agree": 5, "disagree": 0}, "on_each_pair's_order": {"agree": 2, "disagree": 0, "too_close_to_tell": 8}, "mean_difference": -1.84, "mean_absolute_difference_as_percent_of_the_mean_size": 17.9, "mean_absolute_difference_in_changes_between_members_as_percent_of_their_mean_size": 68.8}}}, {"quantity": "conduction edge against a reference at the O atoms, in eV", "methods_and_checks": ["Plane-wave PAW calculations in the DFT code, on periodic amorphous cells of 52 to 72 metal atoms, which a learned potential quenched and r²SCAN relaxed. The other methods are single points there, and the nuclei are at rest. DD-PBE0 has 1/ε∞ of exact exchange, and HISS is a double range-separated hybrid. DD-RSH-CAM has Thomas and Fermi's range here, counting any filled outer d shells, which isn't fitted to ε(q) as the published method's is. Each value is from six cells, which the methods share, so they can agree on a difference that is only the cells' scatter. Cells that began to crystallise, or that formed an O–O or metal–metal bond, were dropped, and r²SCAN aged the rest by keeping the lower forms that passing defects set off. Real films are sputtered or grown, and not quenched. An edge's zero is the electrostatic potential within 0.5 Å of the O nuclei, less the free atom's, as a mean. It depends on the PAW datasets, so only changes between films in one method mean anything. Those aren't band offsets, since the zero moves with O's neighbours, as a core level does."], "members": [{"member": "In₂O₃, in cells of 150 atoms, cooled at 30 K/ps", "note": "r²SCAN's standard error over 6 cells is 0.008. The two DD hybrids take 1/ε∞ = 0.238.", "r²SCAN": -9.5, "TASK": -9.16, "HSE06": -9.27, "HISS": -9.38, "DD-PBE0": -9.02, "DD-RSH-CAM": -9.05}, {"member": "In:Sn = 9:1, in cells of 153 atoms, cooled at 30 K/ps", "note": "r²SCAN's standard error over 6 cells is 0.009. The two DD hybrids take 1/ε∞ = 0.242.", "r²SCAN": -9.41, "TASK": -9.06, "HSE06": -9.17, "HISS": -9.27, "DD-PBE0": -8.92, "DD-RSH-CAM": -8.94}, {"member": "In:Sn = 5:1, in cells of 155 atoms, cooled at 30 K/ps", "note": "r²SCAN's standard error over 6 cells is 0.01. The two DD hybrids take 1/ε∞ = 0.242.", "r²SCAN": -9.38, "TASK": -9.05, "HSE06": -9.15, "HISS": -9.25, "DD-PBE0": -8.89, "DD-RSH-CAM": -8.91}, {"member": "In:Sn = 1:1, in cells of 154 atoms, cooled at 30 K/ps", "note": "r²SCAN's standard error over 6 cells is 0.01. The two DD hybrids take 1/ε∞ = 0.252.", "r²SCAN": -9.18, "TASK": -8.84, "HSE06": -8.94, "HISS": -9.01, "DD-PBE0": -8.65, "DD-RSH-CAM": -8.65}, {"member": "SnO₂, in cells of 156 atoms, cooled at 30 K/ps", "note": "r²SCAN's standard error over 6 cells is 0.01. The two DD hybrids take 1/ε∞ = 0.259.", "r²SCAN": -9.04, "TASK": -8.75, "HSE06": -8.8, "HISS": -8.88, "DD-PBE0": -8.49, "DD-RSH-CAM": -8.49}], "agreement": {"margin": 0.03, "all methods": {"on_each_member's_sign": {"agree": 5, "disagree": 0}, "on_each_pair's_order": {"agree": 9, "disagree": 0, "too_close_to_tell": 1}}, "TASK against r²SCAN": {"on_each_member's_sign": {"agree": 5, "disagree": 0}, "on_each_pair's_order": {"agree": 9, "disagree": 0, "too_close_to_tell": 1}, "mean_difference": 0.33, "mean_absolute_difference_as_percent_of_the_mean_size": 3.5, "mean_absolute_difference_in_changes_between_members_as_percent_of_their_mean_size": 11.3}, "HSE06 against r²SCAN": {"on_each_member's_sign": {"agree": 5, "disagree": 0}, "on_each_pair's_order": {"agree": 9, "disagree": 0, "too_close_to_tell": 1}, "mean_difference": 0.236, "mean_absolute_difference_as_percent_of_the_mean_size": 2.5, "mean_absolute_difference_in_changes_between_members_as_percent_of_their_mean_size": 2.6}, "HISS against r²SCAN": {"on_each_member's_sign": {"agree": 5, "disagree": 0}, "on_each_pair's_order": {"agree": 9, "disagree": 0, "too_close_to_tell": 1}, "mean_difference": 0.144, "mean_absolute_difference_as_percent_of_the_mean_size": 1.5, "mean_absolute_difference_in_changes_between_members_as_percent_of_their_mean_size": 11.3}, "DD-PBE0 against r²SCAN": {"on_each_member's_sign": {"agree": 5, "disagree": 0}, "on_each_pair's_order": {"agree": 9, "disagree": 0, "too_close_to_tell": 1}, "mean_difference": 0.508, "mean_absolute_difference_as_percent_of_the_mean_size": 5.5, "mean_absolute_difference_in_changes_between_members_as_percent_of_their_mean_size": 15.7}, "DD-RSH-CAM against r²SCAN": {"on_each_member's_sign": {"agree": 5, "disagree": 0}, "on_each_pair's_order": {"agree": 9, "disagree": 0, "too_close_to_tell": 1}, "mean_difference": 0.494, "mean_absolute_difference_as_percent_of_the_mean_size": 5.3, "mean_absolute_difference_in_changes_between_members_as_percent_of_their_mean_size": 22.6}}}, {"quantity": "electron's effective mass, in m₀", "methods_and_checks": ["Plane-wave PAW calculations in the DFT code, on periodic amorphous cells of 52 to 72 metal atoms, which a learned potential quenched and r²SCAN relaxed. The other methods are single points there, and the nuclei are at rest. Each value is from six cells, which the methods share, so they can agree on a difference that is only the cells' scatter. Cells that began to crystallise, or that formed an O–O or metal–metal bond, were dropped, and r²SCAN aged the rest by keeping the lower forms that passing defects set off. Real films are sputtered or grown, and not quenched. The mass is the mean of three at the conduction band's minimum, with no carriers."], "members": [{"member": "In₂O₃, in cells of 150 atoms, cooled at 30 K/ps", "note": "r²SCAN's standard error over 6 cells is 0.002.", "r²SCAN": 0.179, "TASK": 0.226, "HSE06": 0.202}, {"member": "In:Sn = 9:1, in cells of 153 atoms, cooled at 30 K/ps", "note": "r²SCAN's standard error over 6 cells is 0.002.", "r²SCAN": 0.185, "TASK": 0.231, "HSE06": 0.207}, {"member": "In:Sn = 5:1, in cells of 155 atoms, cooled at 30 K/ps", "note": "r²SCAN's standard error over 6 cells is 0.001.", "r²SCAN": 0.186, "TASK": 0.233, "HSE06": 0.208}, {"member": "In:Sn = 1:1, in cells of 154 atoms, cooled at 30 K/ps", "note": "r²SCAN's standard error over 6 cells is 0.001.", "r²SCAN": 0.204, "TASK": 0.25, "HSE06": 0.222}, {"member": "SnO₂, in cells of 156 atoms, cooled at 30 K/ps", "note": "r²SCAN's standard error over 6 cells is 0.003.", "r²SCAN": 0.231, "TASK": 0.275, "HSE06": 0.244}], "agreement": {"margin": 0.004, "all methods": {"on_each_member's_sign": {"agree": 5, "disagree": 0}, "on_each_pair's_order": {"agree": 9, "disagree": 0, "too_close_to_tell": 1}}, "TASK against r²SCAN": {"on_each_member's_sign": {"agree": 5, "disagree": 0}, "on_each_pair's_order": {"agree": 9, "disagree": 0, "too_close_to_tell": 1}, "mean_difference": 0.046, "mean_absolute_difference_as_percent_of_the_mean_size": 23.4, "mean_absolute_difference_in_changes_between_members_as_percent_of_their_mean_size": 5.7}, "HSE06 against r²SCAN": {"on_each_member's_sign": {"agree": 5, "disagree": 0}, "on_each_pair's_order": {"agree": 9, "disagree": 0, "too_close_to_tell": 1}, "mean_difference": 0.0196, "mean_absolute_difference_as_percent_of_the_mean_size": 9.9, "mean_absolute_difference_in_changes_between_members_as_percent_of_their_mean_size": 19.5}}}, {"quantity": "optical permittivity ε∞", "methods_and_checks": ["Plane-wave PAW calculations in the DFT code, on periodic amorphous cells of 52 to 72 metal atoms, which a learned potential quenched and r²SCAN relaxed. The other methods are single points there, and the nuclei are at rest. Each value is from six cells, which the methods share, so they can agree on a difference that is only the cells' scatter. Cells that began to crystallise, or that formed an O–O or metal–metal bond, were dropped, and r²SCAN aged the rest by keeping the lower forms that passing defects set off. Real films are sputtered or grown, and not quenched. DD-PBE0's share of exact exchange is here 1.11 over r²SCAN's ε∞ of the cell. Its field is here at one k-point, in place of a 2×2×2 mesh, which lowered its ε∞ by 1% in a cell of InGaZnO₄."], "members": [{"member": "In₂O₃, in cells of 150 atoms, cooled at 30 K/ps", "note": "r²SCAN's standard error over 6 cells is 0.02.", "r²SCAN": 4.65, "DD-PBE0": 4.2}, {"member": "In:Sn = 9:1, in cells of 153 atoms, cooled at 30 K/ps", "note": "r²SCAN's standard error over 6 cells is 0.02.", "r²SCAN": 4.58, "DD-PBE0": 4.14}, {"member": "In:Sn = 5:1, in cells of 155 atoms, cooled at 30 K/ps", "note": "r²SCAN's standard error over 6 cells is 0.02.", "r²SCAN": 4.57, "DD-PBE0": 4.13}, {"member": "In:Sn = 1:1, in cells of 154 atoms, cooled at 30 K/ps", "note": "r²SCAN's standard error over 6 cells is 0.02.", "r²SCAN": 4.38, "DD-PBE0": 3.97}, {"member": "SnO₂, in cells of 156 atoms, cooled at 30 K/ps", "note": "r²SCAN's standard error over 6 cells is 0.03.", "r²SCAN": 4.26, "DD-PBE0": 3.86}], "agreement": {"margin": 0.05, "DD-PBE0 against r²SCAN": {"on_each_member's_sign": {"agree": 5, "disagree": 0}, "on_each_pair's_order": {"agree": 9, "disagree": 0, "too_close_to_tell": 1}, "mean_difference": -0.428, "mean_absolute_difference_as_percent_of_the_mean_size": 9.5, "mean_absolute_difference_in_changes_between_members_as_percent_of_their_mean_size": 13.3}}}, {"quantity": "ions' part of the static permittivity", "methods_and_checks": ["Plane-wave PAW calculations in the DFT code, on periodic amorphous cells of 52 to 72 metal atoms, which a learned potential quenched and r²SCAN relaxed. The other methods are single points there, and the nuclei are at rest. Each value is from six cells, which the methods share, so they can agree on a difference that is only the cells' scatter. Cells that began to crystallise, or that formed an O–O or metal–metal bond, were dropped, and r²SCAN aged the rest by keeping the lower forms that passing defects set off. Real films are sputtered or grown, and not quenched. The ions' part is harmonic and at fixed strain, and one soft mode can raise it greatly, so a film's is its cells' median."], "members": [{"member": "In₂O₃, in cells of 150 atoms, cooled at 30 K/ps", "note": "r²SCAN's standard error over 6 cells is 0.5.", "r²SCAN": 12.4}, {"member": "In:Sn = 9:1, in cells of 153 atoms, cooled at 30 K/ps", "note": "r²SCAN's standard error over 6 cells is 0.4.", "r²SCAN": 13.4}, {"member": "In:Sn = 5:1, in cells of 155 atoms, cooled at 30 K/ps", "note": "r²SCAN's standard error over 6 cells is 0.1.", "r²SCAN": 12.9}, {"member": "In:Sn = 1:1, in cells of 154 atoms, cooled at 30 K/ps", "note": "r²SCAN's standard error over 6 cells is 0.4.", "r²SCAN": 11.3}, {"member": "SnO₂, in cells of 156 atoms, cooled at 30 K/ps", "note": "r²SCAN's standard error over 6 cells is 0.3.", "r²SCAN": 9.5}]}, {"quantity": "density, in g/cm³", "methods_and_checks": ["Plane-wave PAW calculations in the DFT code, on periodic amorphous cells of 52 to 72 metal atoms, which a learned potential quenched and r²SCAN relaxed. The other methods are single points there, and the nuclei are at rest. Each value is from six cells, which the methods share, so they can agree on a difference that is only the cells' scatter. Cells that began to crystallise, or that formed an O–O or metal–metal bond, were dropped, and r²SCAN aged the rest by keeping the lower forms that passing defects set off. Real films are sputtered or grown, and not quenched. Measured amorphous oxides with Sn, Si or Mg were compared with the nearest of our films, or with a mean of two. Films with W, Al, Hf or any other added cation weren't checked, nor were any masses, edges or permittivities. Four densities, of In–Si and In–Sn oxides, were 7.2% off in r²SCAN (root mean square), and their changes by 60% of the measured ones, which misses our bars of 5 and 50%. In–Si's three were 5 to 9% too high and In–Sn's 4% too low, but they were measured in different ways. With no bar set, ours were 16 and 21% denser than an ALD Sn–Zn oxide and SnO₂ from solution."], "members": [{"member": "In₂O₃, in cells of 150 atoms, cooled at 30 K/ps", "note": "r²SCAN's standard error over 6 cells is 0.03. Its cells' Bragg strength, a measure of order that is about 1 in a crystal, and lower in a glass's larger cells, is 0.27.", "r²SCAN": 7.01}, {"member": "In:Sn = 9:1, in cells of 153 atoms, cooled at 30 K/ps", "note": "r²SCAN's standard error over 6 cells is 0.03. Its cells' Bragg strength, a measure of order that is about 1 in a crystal, and lower in a glass's larger cells, is 0.25.", "r²SCAN": 6.94}, {"member": "In:Sn = 5:1, in cells of 155 atoms, cooled at 30 K/ps", "note": "r²SCAN's standard error over 6 cells is 0.03. Its cells' Bragg strength, a measure of order that is about 1 in a crystal, and lower in a glass's larger cells, is 0.27.", "r²SCAN": 6.92}, {"member": "In:Sn = 1:1, in cells of 154 atoms, cooled at 30 K/ps", "note": "r²SCAN's standard error over 6 cells is 0.02. Its cells' Bragg strength, a measure of order that is about 1 in a crystal, and lower in a glass's larger cells, is 0.19.", "r²SCAN": 6.7}, {"member": "SnO₂, in cells of 156 atoms, cooled at 30 K/ps", "note": "r²SCAN's standard error over 6 cells is 0.04. Its cells' Bragg strength, a measure of order that is about 1 in a crystal, and lower in a glass's larger cells, is 0.17.", "r²SCAN": 6.41}]}, {"quantity": "mean In–O bond, in Å", "methods_and_checks": ["Plane-wave PAW calculations in the DFT code, on periodic amorphous cells of 52 to 72 metal atoms, which a learned potential quenched and r²SCAN relaxed. The other methods are single points there, and the nuclei are at rest. Each value is from six cells, which the methods share, so they can agree on a difference that is only the cells' scatter. Cells that began to crystallise, or that formed an O–O or metal–metal bond, were dropped, and r²SCAN aged the rest by keeping the lower forms that passing defects set off. Real films are sputtered or grown, and not quenched. A metal atom is bonded to each O within 2.65 Å for In, 2.4 Å for Ga, 2.35 Å for Al, 2.7 Å for Sc, 2.95 Å for Y, 3.2 Å for La, 2.15 Å for Si, 2.35 Å for Ge, 2.6 Å for Sn, 2.55 Å for Ti, 2.8 Å for Zr, 2.75 Å for Hf, 2.55 Å for Sb, 2.65 Å for Nb, 2.6 Å for Ta, 2.55 Å for W, 2.65 Å for Mg and 2.5 Å for Zn."], "members": [{"member": "In₂O₃, in cells of 150 atoms, cooled at 30 K/ps", "note": "r²SCAN's standard error over 6 cells is 0.002.", "r²SCAN": 2.19}, {"member": "In:Sn = 9:1, in cells of 153 atoms, cooled at 30 K/ps", "note": "r²SCAN's standard error over 6 cells is 0.002.", "r²SCAN": 2.195}, {"member": "In:Sn = 5:1, in cells of 155 atoms, cooled at 30 K/ps", "note": "r²SCAN's standard error over 6 cells is 0.002.", "r²SCAN": 2.195}, {"member": "In:Sn = 1:1, in cells of 154 atoms, cooled at 30 K/ps", "note": "r²SCAN's standard error over 6 cells is 0.003.", "r²SCAN": 2.194}]}, {"quantity": "mean number of bonds of In", "methods_and_checks": ["Plane-wave PAW calculations in the DFT code, on periodic amorphous cells of 52 to 72 metal atoms, which a learned potential quenched and r²SCAN relaxed. The other methods are single points there, and the nuclei are at rest. Each value is from six cells, which the methods share, so they can agree on a difference that is only the cells' scatter. Cells that began to crystallise, or that formed an O–O or metal–metal bond, were dropped, and r²SCAN aged the rest by keeping the lower forms that passing defects set off. Real films are sputtered or grown, and not quenched. A metal atom is bonded to each O within 2.65 Å for In, 2.4 Å for Ga, 2.35 Å for Al, 2.7 Å for Sc, 2.95 Å for Y, 3.2 Å for La, 2.15 Å for Si, 2.35 Å for Ge, 2.6 Å for Sn, 2.55 Å for Ti, 2.8 Å for Zr, 2.75 Å for Hf, 2.55 Å for Sb, 2.65 Å for Nb, 2.6 Å for Ta, 2.55 Å for W, 2.65 Å for Mg and 2.5 Å for Zn."], "members": [{"member": "In₂O₃, in cells of 150 atoms, cooled at 30 K/ps", "note": "r²SCAN's standard error over 6 cells is 0.02.", "r²SCAN": 5.65}, {"member": "In:Sn = 9:1, in cells of 153 atoms, cooled at 30 K/ps", "note": "r²SCAN's standard error over 6 cells is 0.03.", "r²SCAN": 5.67}, {"member": "In:Sn = 5:1, in cells of 155 atoms, cooled at 30 K/ps", "note": "r²SCAN's standard error over 6 cells is 0.02.", "r²SCAN": 5.67}, {"member": "In:Sn = 1:1, in cells of 154 atoms, cooled at 30 K/ps", "note": "r²SCAN's standard error over 6 cells is 0.03.", "r²SCAN": 5.65}]}, {"quantity": "mean number of bonds of O", "methods_and_checks": ["Plane-wave PAW calculations in the DFT code, on periodic amorphous cells of 52 to 72 metal atoms, which a learned potential quenched and r²SCAN relaxed. The other methods are single points there, and the nuclei are at rest. Each value is from six cells, which the methods share, so they can agree on a difference that is only the cells' scatter. Cells that began to crystallise, or that formed an O–O or metal–metal bond, were dropped, and r²SCAN aged the rest by keeping the lower forms that passing defects set off. Real films are sputtered or grown, and not quenched. A metal atom is bonded to each O within 2.65 Å for In, 2.4 Å for Ga, 2.35 Å for Al, 2.7 Å for Sc, 2.95 Å for Y, 3.2 Å for La, 2.15 Å for Si, 2.35 Å for Ge, 2.6 Å for Sn, 2.55 Å for Ti, 2.8 Å for Zr, 2.75 Å for Hf, 2.55 Å for Sb, 2.65 Å for Nb, 2.6 Å for Ta, 2.55 Å for W, 2.65 Å for Mg and 2.5 Å for Zn."], "members": [{"member": "In₂O₃, in cells of 150 atoms, cooled at 30 K/ps", "note": "r²SCAN's standard error over 6 cells is 0.01.", "r²SCAN": 3.77}, {"member": "In:Sn = 9:1, in cells of 153 atoms, cooled at 30 K/ps", "note": "r²SCAN's standard error over 6 cells is 0.02.", "r²SCAN": 3.67}, {"member": "In:Sn = 5:1, in cells of 155 atoms, cooled at 30 K/ps", "note": "r²SCAN's standard error over 6 cells is 0.02.", "r²SCAN": 3.59}, {"member": "In:Sn = 1:1, in cells of 154 atoms, cooled at 30 K/ps", "note": "r²SCAN's standard error over 6 cells is 0.01.", "r²SCAN": 3.27}, {"member": "SnO₂, in cells of 156 atoms, cooled at 30 K/ps", "note": "r²SCAN's standard error over 6 cells is 0.003.", "r²SCAN": 2.9}]}, {"quantity": "mean Sn–O bond, in Å", "methods_and_checks": ["Plane-wave PAW calculations in the DFT code, on periodic amorphous cells of 52 to 72 metal atoms, which a learned potential quenched and r²SCAN relaxed. The other methods are single points there, and the nuclei are at rest. Each value is from six cells, which the methods share, so they can agree on a difference that is only the cells' scatter. Cells that began to crystallise, or that formed an O–O or metal–metal bond, were dropped, and r²SCAN aged the rest by keeping the lower forms that passing defects set off. Real films are sputtered or grown, and not quenched. A metal atom is bonded to each O within 2.65 Å for In, 2.4 Å for Ga, 2.35 Å for Al, 2.7 Å for Sc, 2.95 Å for Y, 3.2 Å for La, 2.15 Å for Si, 2.35 Å for Ge, 2.6 Å for Sn, 2.55 Å for Ti, 2.8 Å for Zr, 2.75 Å for Hf, 2.55 Å for Sb, 2.65 Å for Nb, 2.6 Å for Ta, 2.55 Å for W, 2.65 Å for Mg and 2.5 Å for Zn."], "members": [{"member": "In:Sn = 9:1, in cells of 153 atoms, cooled at 30 K/ps", "note": "r²SCAN's standard error over 6 cells is 0.004.", "r²SCAN": 2.083}, {"member": "In:Sn = 5:1, in cells of 155 atoms, cooled at 30 K/ps", "note": "r²SCAN's standard error over 6 cells is 0.006.", "r²SCAN": 2.079}, {"member": "In:Sn = 1:1, in cells of 154 atoms, cooled at 30 K/ps", "note": "r²SCAN's standard error over 6 cells is 0.002.", "r²SCAN": 2.082}, {"member": "SnO₂, in cells of 156 atoms, cooled at 30 K/ps", "note": "r²SCAN's standard error over 6 cells is 0.001.", "r²SCAN": 2.082}]}, {"quantity": "mean number of bonds of Sn", "methods_and_checks": ["Plane-wave PAW calculations in the DFT code, on periodic amorphous cells of 52 to 72 metal atoms, which a learned potential quenched and r²SCAN relaxed. The other methods are single points there, and the nuclei are at rest. Each value is from six cells, which the methods share, so they can agree on a difference that is only the cells' scatter. Cells that began to crystallise, or that formed an O–O or metal–metal bond, were dropped, and r²SCAN aged the rest by keeping the lower forms that passing defects set off. Real films are sputtered or grown, and not quenched. A metal atom is bonded to each O within 2.65 Å for In, 2.4 Å for Ga, 2.35 Å for Al, 2.7 Å for Sc, 2.95 Å for Y, 3.2 Å for La, 2.15 Å for Si, 2.35 Å for Ge, 2.6 Å for Sn, 2.55 Å for Ti, 2.8 Å for Zr, 2.75 Å for Hf, 2.55 Å for Sb, 2.65 Å for Nb, 2.6 Å for Ta, 2.55 Å for W, 2.65 Å for Mg and 2.5 Å for Zn."], "members": [{"member": "In:Sn = 9:1, in cells of 153 atoms, cooled at 30 K/ps", "note": "r²SCAN's standard error over 6 cells is 0.05.", "r²SCAN": 5.86}, {"member": "In:Sn = 5:1, in cells of 155 atoms, cooled at 30 K/ps", "note": "r²SCAN's standard error over 6 cells is 0.06.", "r²SCAN": 5.77}, {"member": "In:Sn = 1:1, in cells of 154 atoms, cooled at 30 K/ps", "note": "r²SCAN's standard error over 6 cells is 0.03.", "r²SCAN": 5.8}, {"member": "SnO₂, in cells of 156 atoms, cooled at 30 K/ps", "note": "r²SCAN's standard error over 6 cells is 0.006.", "r²SCAN": 5.79}]}]}